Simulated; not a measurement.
{"material": "Pnma TaVO₅(100) on Pmc2₁ AlInN₂(110) [wurtzite (10-10)]", "family": "junctions of semiconductors and insulators", "design": {"substrate": "AlInN2", "film": "TaVO5", "fit": 1}, "method": "One abrupt interface between two stoichiometric slabs in vacuum, at 0 K, with the film strained to the substrate. Indices are on the axes of each space group's standard setting. Each crystal was relaxed beforehand in r²SCAN+rVV10 in VASP. The learned potential PET-MAD ranked its faces and endings, and with D3 chose the arrangement, and but for magnetic metals and some other magnets set the film's thinning and inner displacements and each slab's far face, which DFT holds as they are. r²SCAN+rVV10 in our DFT code (PAW, 480 eV, dipole correction) relaxed up to 6 Å on each side of the interface, and the same atoms of each slab alone, for up to three pairs of endings. The values are those of the pair with the highest work of separation less the cost of its two cuts, which is the potential's less what the bare slabs gain in DFT. Band edges are those of the unstrained bulk crystals in HSE06, plus any spin–orbit shift from r²SCAN in VASP, lined up by the atoms' potentials in each slab's middle, and followed to the interface along any field there.", "check_against_measurements": {"summary": "The valence offsets were compared with published measurements on 103 pairs, whatever face was measured, and the conduction offsets on 40, many of them derived from measured gaps. They were 0.91 and 0.93 eV off (root mean square). Half of the valence offsets were within 0.38 eV, but 19 missed by over 1 eV, and the worst by 3.9 eV. Sorted afterwards, those with a face that is said to be made neutral by a partly filled plane, or with a warning of a field, did no better than predicting no change, and those with a gap of over 6 eV were about 1.2 eV off. The work and the dipole are unchecked. About a fifth of the library was added after this comparison: most of its magnets, ordered alloys and semimetals, every crystal of over 24 atoms, and those with Pr, Nd or a noble gas.", "properties": {"valence offset": {"bar": "missed, with a mean error in a change of 0.92 eV, against a bar of 0.35 and 1.76 for predicting no change", "least_change_taken_as_resolved": "0.95 eV"}, "conduction offset": {"bar": "missed, with a mean error in a change of 0.70 eV, against a bar of 0.35 and 1.42 for predicting no change", "least_change_taken_as_resolved": "0.95 eV"}}}, "warnings": ["AlInN₂ is a small ordered cell, which stands for a crystal whose mixed atoms are usually disordered. Its gap and band edges may differ from a random one's by a few tenths of an eV.", "Only those faces of TaVO₅ that have small cells were tried, so it may have one of lower energy.", "Nothing tests how far the two crystals would react in time, or whether this interface could be grown. Other faces, endings or oxygen contents can give very different values."], "caution": "Some of these results are doubtful; see the notes after them.", "substrate": {"formula": "AlInN2", "space_group": "Pmc2_1", "lattice_lengths_A": [3.288, 5.762, 5.368], "face": "(110)", "cells_in_the_ending": 1, "outer_planes_before_relaxing": "AlInN₂, AlInN₂ at 1.0 Å, AlInN₂ at 2.9 Å", "on_the_relaxed_bare_face": "each element's outermost atom lies at a depth of 0.0 Å for N, 0.0 Å for In and 0.3 Å for Al", "hse06_gap_eV": 2.51, "r2scan_rvv10_gap_without_spin_orbit_coupling_eV": 1.75, "spin_orbit_coupling_included": true, "bare_ionisation_energy_eV": 6.1, "bare_electron_affinity_eV": 3.59}, "film": {"formula": "TaVO5", "space_group": "Pnma", "lattice_lengths_A": [11.886, 5.54, 6.951], "face": "(100)", "cells_in_the_ending": 1, "outer_planes_before_relaxing": "O, V at 1.7 Å, O₂ at 2.1 Å, TaO at 2.7 Å", "on_the_relaxed_bare_face": "each element's outermost atom lies at a depth of 0.0 Å for O, 1.4 Å for V and 2.7 Å for Ta", "note": "The lattice lengths are the unstrained crystal's, and the bare levels the strained film's.", "hse06_gap_eV": 3.5, "r2scan_rvv10_gap_without_spin_orbit_coupling_eV": 2.52, "spin_orbit_coupling_included": true, "bare_ionisation_energy_eV": 9.55, "bare_electron_affinity_eV": 6.05}, "fit": "1 cell of TaVO₅(100) on 1 of AlInN₂(110), with [010] along [001], in 35.6 Å² and 112 atoms; the film is strained by −3.1% and −4.6% in the plane and +2.7% along its normal", "values": {"valence_offset_eV": -2.6, "conduction_offset_eV": -1.62, "work_of_separation_J_per_m2": 0.77, "shortest_distance_across_A": 1.84, "interface_dipole_eV": 0.85, "alignment": "staggered (type II), with the lower conduction edge in TaVO₅ and the higher valence edge in AlInN₂"}, "standard_errors": {"valence_offset_eV": 0.2, "conduction_offset_eV": 0.2, "interface_dipole_eV": 0.2}, "definitions": {"valence_offset_eV": "The film's valence edge less the substrate's.", "conduction_offset_eV": "The film's conduction edge less the substrate's.", "work_of_separation_J_per_m2": "The energy to part the interface into two relaxed slabs, with the film still strained.", "shortest_distance_across_A": "The shortest distance between an atom of the substrate and one of the film.", "interface_dipole_eV": "How far joining raises the film's levels against the substrate's, from where a common vacuum level puts them.", "standard_errors": "Rough allowances for tied endings, a field in a slab, charge in r²SCAN's bands or a semimetal's gap on the k-mesh. They aren't statistical, and leave out the method's own error."}, "search": ["the learned potential PET-MAD, with D3's dispersion, relaxed 32 placings, and has a work of separation of 1.03 J/m² for this one", "AlInN₂ ends, before relaxing and in one cell of its face, in AlInN₂, AlInN₂ at 1.0 Å, AlInN₂ at 2.9 Å", "TaVO₅ ends, before relaxing and in one cell of its face, in O, V at 1.7 Å, O₂ at 2.1 Å, TaO at 2.7 Å", "AlInN₂'s indices are on its ordered cell's axes, and its (110) is the (10-10) face of its parent wurtzite"], "other_endings": [], "bonding": "shortest distance across 1.84 Å (O–Al, the film's atom first); contacts within 1.17 times their covalent radii and 0.7 Å of both atoms' shortest: O–Al 2.8 per nm² at 1.84 Å", "structure": {"cell_A": [[5.368, 0.0, 0.0], [0.0, 6.634, 0.0], [0.0, 0.0, 57.6]], "symbols": "N In Al N N Al In N N In Al N N Al In N N In Al N N Al In N N In Al N N Al In N N In Al N N Al In N N In Al N N Al In N N In Al N N Al In N O V O O O Ta O O Ta O O O V O O V O O O Ta O O Ta O O O V O O V O O O Ta O O Ta O O O V O O V O O O Ta O O Ta O O O V O", "substrate_atoms": 56, "positions_from_the_learned_potential_A": [[4.82, 4.43, 6.66], [2.78, 4.37, 6.68], [2.8, 0.99, 6.95], [4.52, 0.83, 6.64], [1.85, 6.12, 7.38], [5.33, 6.02, 7.45], [5.32, 2.57, 7.44], [2.12, 2.56, 7.62], [4.87, 6.08, 9.38], [2.69, 5.98, 9.44], [2.7, 2.61, 9.49], [4.57, 2.47, 9.5], [1.89, 1.12, 10.28], [5.37, 1.01, 10.36], [5.35, 4.24, 10.38], [2.16, 4.17, 10.45], [4.87, 1.07, 12.21], [2.69, 1.0, 12.25], [2.7, 4.24, 12.3], [4.57, 4.1, 12.37], [1.89, 2.76, 13.14], [0.01, 2.63, 13.21], [0.0, 5.87, 13.26], [2.19, 5.8, 13.3], [4.87, 2.69, 15.07], [2.69, 2.63, 15.11], [2.7, 5.87, 15.15], [4.57, 5.73, 15.23], [1.89, 4.39, 15.99], [0.01, 4.26, 16.07], [0.0, 0.86, 16.11], [2.19, 0.8, 16.15], [4.87, 4.32, 17.92], [2.69, 4.26, 17.96], [2.7, 0.86, 18.01], [4.57, 0.73, 18.08], [1.89, 6.02, 18.85], [0.01, 5.89, 18.92], [0.0, 2.49, 18.97], [2.19, 2.43, 19.01], [4.85, 5.94, 20.76], [2.67, 5.89, 20.85], [2.68, 2.49, 20.87], [4.57, 2.37, 20.93], [1.87, 1.02, 21.7], [0.0, 0.87, 21.74], [5.37, 4.12, 21.83], [2.17, 4.05, 21.82], [4.77, 0.93, 23.56], [2.61, 0.93, 23.77], [2.61, 4.12, 23.74], [4.5, 4.01, 23.83], [1.77, 2.68, 24.48], [5.36, 2.47, 24.49], [0.04, 5.78, 24.53], [2.09, 5.7, 24.54], [1.99, 5.54, 50.96], [1.68, 6.23, 49.58], [0.16, 0.51, 49.66], [2.95, 0.74, 49.18], [1.63, 5.04, 48.28], [4.51, 1.37, 48.27], [0.72, 2.43, 47.92], [3.46, 2.92, 47.76], [1.87, 3.61, 47.02], [4.66, 0.29, 46.79], [0.11, 4.35, 46.11], [2.84, 5.07, 45.89], [4.42, 5.55, 45.7], [2.04, 2.65, 45.28], [4.71, 6.02, 44.09], [1.92, 2.45, 43.56], [0.42, 1.77, 43.21], [3.16, 1.42, 43.04], [2.02, 3.83, 42.62], [4.68, 0.31, 42.38], [0.89, 6.13, 41.75], [3.57, 5.71, 41.52], [1.99, 4.88, 40.88], [4.7, 1.37, 40.65], [0.49, 3.77, 40.22], [3.11, 3.43, 40.04], [4.6, 2.75, 39.71], [2.03, 5.81, 39.17], [4.72, 2.48, 37.99], [1.92, 6.06, 37.46], [0.43, 0.1, 37.11], [3.16, 0.45, 36.93], [2.02, 4.68, 36.52], [4.68, 1.56, 36.28], [0.89, 2.39, 35.65], [3.57, 2.8, 35.42], [2.0, 3.63, 34.78], [4.7, 0.51, 34.55], [0.48, 4.74, 34.12], [3.1, 5.1, 33.96], [4.61, 5.76, 33.61], [2.03, 2.7, 33.07], [4.7, 5.95, 31.83], [1.74, 2.3, 31.46], [0.18, 1.76, 31.28], [2.83, 1.14, 30.97], [1.92, 3.74, 30.41], [4.56, 0.31, 30.2], [0.77, 6.26, 29.37], [3.41, 5.84, 29.16], [1.86, 4.76, 28.89], [4.44, 1.82, 28.89], [0.32, 4.11, 27.88], [2.92, 3.76, 27.6], [4.44, 2.93, 27.61], [4.7, 2.14, 26.17]], "relaxed_positions_A": [[4.82, 4.43, 6.66], [2.78, 4.37, 6.68], [2.8, 0.99, 6.95], [4.52, 0.83, 6.64], [1.85, 6.12, 7.38], [5.33, 6.02, 7.45], [5.32, 2.57, 7.44], [2.12, 2.56, 7.62], [4.87, 6.08, 9.38], [2.69, 5.98, 9.44], [2.7, 2.61, 9.49], [4.57, 2.47, 9.5], [1.89, 1.12, 10.28], [5.37, 1.01, 10.36], [5.35, 4.24, 10.38], [2.16, 4.17, 10.45], [4.87, 1.07, 12.21], [2.69, 1.0, 12.25], [2.7, 4.24, 12.3], [4.57, 4.1, 12.37], [1.89, 2.76, 13.14], [0.01, 2.63, 13.21], [0.0, 5.87, 13.26], [2.19, 5.8, 13.3], [4.87, 2.69, 15.07], [2.69, 2.63, 15.11], [2.7, 5.87, 15.15], [4.57, 5.73, 15.23], [1.89, 4.39, 15.99], [0.01, 4.26, 16.07], [0.0, 0.86, 16.11], [2.19, 0.8, 16.15], [4.87, 4.32, 17.92], [2.69, 4.26, 17.96], [2.7, 0.86, 18.01], [4.57, 0.73, 18.08], [1.89, 6.02, 18.85], [0.01, 5.89, 18.92], [0.0, 2.49, 18.97], [2.19, 2.43, 19.01], [4.86, 5.94, 20.77], [2.67, 5.9, 20.84], [2.68, 2.49, 20.87], [4.57, 2.37, 20.94], [1.88, 1.02, 21.72], [0.0, 0.87, 21.74], [5.37, 4.13, 21.82], [2.17, 4.06, 21.84], [4.8, 0.91, 23.57], [2.64, 0.92, 23.78], [2.63, 4.13, 23.76], [4.52, 4.01, 23.84], [1.79, 2.68, 24.49], [5.37, 2.47, 24.46], [0.07, 5.77, 24.55], [2.12, 5.7, 24.62], [1.98, 5.54, 50.93], [1.67, 6.23, 49.56], [0.15, 0.52, 49.63], [2.95, 0.75, 49.16], [1.62, 5.05, 48.25], [4.51, 1.37, 48.25], [0.72, 2.43, 47.89], [3.45, 2.92, 47.74], [1.86, 3.61, 47.0], [4.65, 0.29, 46.76], [0.1, 4.35, 46.08], [2.83, 5.08, 45.87], [4.42, 5.55, 45.68], [2.03, 2.66, 45.25], [4.71, 6.03, 44.07], [1.91, 2.45, 43.53], [0.42, 1.78, 43.19], [3.15, 1.43, 43.01], [2.01, 3.84, 42.59], [4.67, 0.32, 42.36], [0.89, 6.13, 41.73], [3.56, 5.72, 41.49], [1.99, 4.89, 40.86], [4.69, 1.37, 40.62], [0.48, 3.77, 40.2], [3.1, 3.43, 40.02], [4.6, 2.75, 39.68], [2.03, 5.82, 39.15], [4.72, 2.49, 37.97], [1.91, 6.07, 37.43], [0.42, 0.11, 37.09], [3.16, 0.46, 36.91], [2.01, 4.68, 36.49], [4.67, 1.57, 36.26], [0.89, 2.4, 35.62], [3.56, 2.8, 35.4], [1.99, 3.63, 34.75], [4.7, 0.52, 34.52], [0.48, 4.75, 34.1], [3.1, 5.1, 33.93], [4.6, 5.77, 33.58], [2.03, 2.71, 33.04], [4.68, 5.97, 31.83], [1.74, 2.31, 31.42], [0.17, 1.76, 31.26], [2.83, 1.13, 30.94], [1.9, 3.74, 30.35], [4.54, 0.32, 30.16], [0.76, 6.25, 29.4], [3.42, 5.83, 29.12], [1.86, 4.77, 28.83], [4.47, 1.81, 28.87], [0.3, 4.14, 27.82], [2.9, 3.71, 27.57], [4.45, 2.93, 27.58], [4.72, 2.14, 26.15]], "largest_force_eV_per_A": 0.046}, "notes_on_the_results": {"warnings": ["The slab of AlInN₂ carries a field, by which its levels are put 0.13 eV higher at the interface than in its middle. The values are less sure for that.", "In r²SCAN's narrower gaps the two crystals' bands overlap, so charge that passes between them may make the offsets too small.", "In the joined cell, through much of the slab of TaVO₅, some distances between neighbours have changed by about 0.6 Å beyond any strain, so it may no longer have the structure that is named."]}, "run_times": ["structure search with the learned potential PET-MAD and D3 (112 atoms): 304 s on 16 vCPUs (AMD EPYC).", "r²SCAN+rVV10 potentials and edges of a bulk crystal in our DFT code, 2 runs (8 to 28 atoms): 5 to 12 s each on 16 vCPUs (AMD EPYC, Intel Xeon).", "HSE06 band edges of a bulk crystal in our DFT code (8 atoms): 9 s on 16 vCPUs (AMD EPYC).", "HSE06 band edges of a bulk crystal in our DFT code (28 atoms): 8 s on 60 vCPUs (AMD EPYC).", "r²SCAN+rVV10 relaxation of a slab in our DFT code, 3 runs (56 to 112 atoms): 68 to 589 s each on 16 vCPUs (Intel Xeon).", "r²SCAN+rVV10 single point of a slab in our DFT code, 3 runs (56 to 112 atoms): 13 to 177 s each on 16 vCPUs (AMD EPYC, Intel Xeon)."]}